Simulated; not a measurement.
{"reaction": "Ni(CH2CHCH2)Cp + Al(N(CH3)2)3 → Ni(N(CH3)2)Cp + Al(CH2CHCH2)(N(CH3)2)2", "what": "Exchange of ligands in the gas: CH2CHCH2 on Ni changes places with N(CH3)2 on the Al of Al(N(CH3)2)3.", "abbreviations": {"Cp": "cyclopentadienyl, C5H5", "CH2CHCH2": "allyl"}, "about": "One reaction of two uncharged molecules in the gas. The first is a precursor for atomic layer or chemical vapour deposition, a fragment of one or the product of its earlier exchanges, and the other a co-reactant, etchant, by-product or radical that it may meet. Such reactions run where doses overlap, and are only analogues of those on a surface. The reaction was listed by rule, so the same pair may react faster in another way, and its molecules may never have been made. Each is taken as a monomer, though some, such as BH3 and many of Al's, dimerise. Formulas show which atoms are joined, and no multiple bonds.", "method": {"program": "PySCF 2.15.1, in Gaussian basis sets with density fitting. Elements beyond Kr have scalar-relativistic core potentials, and lighter ones no relativity.", "search": "The learned potential OrbMol-v2 searched each molecule's shapes, conformers and spins. It sought the path from random guesses with the bonds half made, and by drawing the free molecules together, and followed each saddle down on both sides. Isomers of one complex are taken to interconvert freely.", "structures": "The lowest few forms of each molecule and the lowest path's saddles were relaxed in ωB97X-D3(BJ), in def2-TZVP with def2-SVP on C and H. So were that path's intermediates, and the reactants' complex and the deepest one where the potential binds them by over 34 kJ/mol, in one whole spin. That functional also gave the harmonic vibrations (by finite differences), the dipoles, the Mayer bond orders and the Hirshfeld charges, whose free atoms are spherical, spin-restricted Hartree–Fock ones.", "energies": "Single points on those structures in def2-TZVPD, with no counterpoise correction. ωB97M-V is the main method, and each molecule has the spin that is lowest in it. Open shells are unrestricted, and so is a singlet saddle, pair's complex or molecule with a partly filled d shell, where ωB97X-D3(BJ) finds that lower. Those states were tested for stability only in that functional, from which the others start. The d⁰ molecules of Cr, Ru and Os were tested too, unless a doubt says otherwise, but are taken as open shells only where all four functionals prefer that by 8 kJ/mol or more, since exact exchange favours it. Other singlet molecules are restricted and untested. r²SCAN has no exact exchange, and usually puts barriers too low. Spin–orbit coupling is left out, but for the levels of free O, OH and halogen atoms, which are from separate first-order PBE0 runs in our DFT code.", "thermal_terms": "Ideal gases at 1 bar, of rigid rotors with unscaled harmonic vibrations, each in one conformer. The entropy of modes under about 100 cm⁻¹ is damped by Grimme's formula. All the methods share these terms.", "rates": "Transition-state theory from the free reactants over each saddle, with Eckart's tunnelling. That is in series with their meeting, as hard spheres 5 Å across, and with the products' parting, by detailed balance with such a meeting (or for a single product, with its falling apart at kT/h). They're forward rates, in the limit of high pressure, with any complex in a steady state. An error of 10 kJ/mol changes one eightfold at 300 °C. The shared entropies' error can be tenfold too, and isn't in the spread."}, "known_errors": ["Against measurements on small molecules, ωB97M-V missed three of our five marks. Its reaction enthalpies are off by 7 kJ/mol on average (8%) in 27 cases with no transition metal, which passed, and by 20 (24%) in 14 with one, which missed. Its 16 rates of abstraction are off threefold on average, which passed. Its 12 other rates are off twentyfold, and their changes between like cases by 106%, which missed. The worst are its only two of transition metals: Ti(NMe2)4 with NH3 is ten million times too slow, for no known reason, and Fe(CO)4 with H2, which changes spin, 20,000 times too fast. Its 20 activation energies are off by 7 kJ/mol (42%), which missed. In that order CCSD(T), which lacks that Ti case, is off by 6%, 16%, elevenfold, eightfold and 21%. Four more cases have no calculated rate. Nearly all the rates are of silanes and germanes, and none is of Mo, W, Ru, Rh or Ir, nor of an exchange between centres, a silylation, an addition to an oxo or a transfer of O.", "In 47 random cases with a rate, most of them small, a separate search from other random starts gave one over ten times higher in 1 (2%), by 300,000 times, and over ten times lower in 2.", "DFT refines only the potential's lowest saddle for a stage, unless that fails. "], "molecules": {"Ni(CH2CHCH2)Cp": {"spin": "singlet", "reacting_bonds": ["Ni–C 1.94 Å, order 0.55; summed over that group's 3 donor atoms, 1.96"], "charges_e": ["Ni +0.10"], "dipole_D": 0.98, "symmetry_number": 1}, "Al(N(CH3)2)3": {"spin": "singlet", "reacting_bonds": ["Al–N 1.78 Å, order 1.11"], "charges_e": ["Al +0.58"], "dipole_D": 0.0, "symmetry_number": 6}, "Ni(N(CH3)2)Cp": {"spin": "triplet", "other_spins_over_it_kJ_mol": {"singlet, as one determinant that mixes spins (⟨S²⟩ is 1.00 in ωB97M-V), so the pure spin's gap can be twice this": {"ωB97M-V": 39.5, "PW6B95-D3(BJ)": 33.9, "PBE0-D3(BJ)": 34.5, "r²SCAN-D4": 28.3}}, "reacting_bonds": ["Ni–N 1.79 Å, order 1.02"], "charges_e": ["Ni +0.25"], "dipole_D": 0.75, "symmetry_number": 1}, "Al(CH2CHCH2)(N(CH3)2)2": {"spin": "singlet", "reacting_bonds": ["Al–C 1.96 Å, order 0.99; summed over that group's 3 donor atoms, 1.14"], "charges_e": ["Al +0.56"], "dipole_D": 0.84, "symmetry_number": 1}}, "reaction_enthalpy_at_298_K_kJ_mol": {"ωB97M-V": 116.0, "PW6B95-D3(BJ)": 113.5, "PBE0-D3(BJ)": 106.8, "r²SCAN-D4": 142.1, "range": "35.3 kJ/mol, 30% of their mean size", "signs": "agree"}, "of_which_zero_point_kJ_mol": -6.4, "reaction_entropy_at_298_K_J_mol_K": 55.8, "ωB97M-V_reaction_free_energy_at_1_bar_kJ_mol": {"100 °C": 95.9, "200 °C": 91.3, "300 °C": 86.8, "400 °C": 82.4}, "paths": [{"whole_spin": "singlet", "tries": 124, "path": "The lowest found. A lower one may exist.", "stages": [{"no_saddle_in_DFT": "The potential has one between the reactants' complex and an intermediate with both the old and the new bonds. DFT converged one from it, but its descents didn't reach those minima.", "electronic_energy_of_the_potentials_saddle_over_the_free_reactants_kJ_mol": {"ωB97M-V": -13.4, "PW6B95-D3(BJ)": -10.8, "PBE0-D3(BJ)": -3.8, "r²SCAN-D4": 9.5, "range": "22.9 kJ/mol, 244% of their mean size", "signs": "differ"}}, {"no_barrier": "On the potential the free products can fall together into an intermediate with both the old and the new bonds with no barrier. ωB97X-D3(BJ) single points at 18 places on that approach, from +53 to -197 kJ/mol over those molecules in their lowest spins, show none over 4 kJ/mol, though one between two of them wouldn't show, and that functional and basis tend to bind more than ωB97M-V does."}], "lowest_complexes_found": [{"what": "the products' complex", "enthalpy_over_the_free_reactants_at_298_K_kJ_mol": {"ωB97M-V": -108.4, "PW6B95-D3(BJ)": -99.0, "PBE0-D3(BJ)": -101.4, "r²SCAN-D4": -80.4, "range": "28.0 kJ/mol, 29% of their mean size", "signs": "agree"}, "entropy_at_298_K_J_mol_K": -192.6, "parting": ["Ni–C 3.74 Å, order 0.00", "Al–N 1.92 Å, order 0.70"], "forming": ["Ni–N 1.95 Å, order 0.56", "Al–C 1.98 Å, order 1.00; summed over that group's 3 donor atoms, 1.12"], "other_bonds_between_the_two": ["Ni–N 1.95 Å, order 0.57"], "charge_on_the_first_reactants_atoms_e": -0.12, "spin_on_them": 0.0}, {"what": "an intermediate with both the old and the new bonds", "enthalpy_over_the_free_reactants_at_298_K_kJ_mol": {"ωB97M-V": -62.3, "PW6B95-D3(BJ)": -61.9, "PBE0-D3(BJ)": -61.3, "r²SCAN-D4": -56.0, "range": "6.3 kJ/mol, 10% of their mean size", "signs": "agree"}, "entropy_at_298_K_J_mol_K": -205.4, "parting": ["Ni–C 2.09 Å, order 0.62; summed over that group's 3 donor atoms, 1.01", "Al–N 1.96 Å, order 0.58"], "forming": ["Ni–N 1.95 Å, order 0.61", "Al–C 2.03 Å, order 0.89; summed over that group's 3 donor atoms, 0.99"], "charge_on_the_first_reactants_atoms_e": 0.11, "spin_on_them": 0.0}, {"what": "the reactants' complex", "enthalpy_over_the_free_reactants_at_298_K_kJ_mol": {"ωB97M-V": -32.8, "PW6B95-D3(BJ)": -32.4, "PBE0-D3(BJ)": -30.5, "r²SCAN-D4": -29.4, "range": "3.4 kJ/mol, 11% of their mean size", "signs": "agree"}, "entropy_at_298_K_J_mol_K": -176.9, "parting": ["Ni–C 1.94 Å, order 0.55; summed over that group's 3 donor atoms, 2.01", "Al–N 1.78 Å, order 1.12"], "forming": ["Ni–N 4.23 Å, order 0.00", "Al–C 3.88 Å, order 0.00"], "charge_on_the_first_reactants_atoms_e": 0.0}]}, {"whole_spin": "triplet", "tries": 100, "path": "The lowest found. A lower one may exist.", "stages": [{"no_barrier": "On the potential the free reactants can fall together into the products' complex with no barrier. ωB97X-D3(BJ) single points at 19 places on that approach, from +60 to -52 kJ/mol over those molecules in their lowest spins, show none over 4 kJ/mol, though one between two of them wouldn't show, and that functional and basis tend to bind more than ωB97M-V does."}]}], "rates": {"whole_spin": "singlet", "no_saddle": "The methods enter only by the reaction's free energy, so their agreement says nothing of the rate's error.", "°C": [100, 200, 300, 400], "log10_rate_constant_cm3_per_molecule_and_s": {"ωB97M-V": [-23.0, -19.6, -17.4, -15.9], "PW6B95-D3(BJ)": [-22.7, -19.4, -17.2, -15.7], "PBE0-D3(BJ)": [-21.7, -18.6, -16.6, -15.2], "r²SCAN-D4": [-26.7, -22.5, -19.8, -17.9], "range": [5.0, 3.9, 3.2, 2.7]}, "ωB97M-V_log10_chance_per_collision": [-13.4, -10.1, -7.9, -6.4], "ωB97M-V_limited_at_300_°C_by": "the products' parting, so this is only a ceiling, and the need to line up can make the real rate far lower"}, "doubts": ["Some of these results are doubtful; see the notes after them."], "notes_on_the_results": {"doubts": ["A stage of the singlet path has no saddle in DFT, and its rate takes that stage to be no bottleneck.", "The rate is the singlet path's, which the products in their lowest spins can reach only by a change of spin. That crossing wasn't calculated, and can make it far slower, unless they can first form in that spin at little cost."]}, "run_times": ["search over shapes, conformers and spins, with the learned potential OrbMol-v2, 2 runs (19 to 20 atoms): 191 to 229 s each on 4 vCPUs (AMD EPYC).", "ωB97X-D3(BJ) relaxations and vibrations, and single points in four functionals, in PySCF, 3 runs (19 to 27 atoms): 1,217 to 6,055 s each on 8 vCPUs (AMD EPYC, Intel Xeon).", "search over shapes, conformers and spins, with the learned potential OrbMol-v2, 2 runs (27 to 28 atoms): 123 to 127 s each on 16 vCPUs (AMD EPYC).", "ωB97X-D3(BJ) relaxations and vibrations, and single points in four functionals, in PySCF (28 atoms): 1,302 s on 16 vCPUs (AMD EPYC).", "search for a reaction's path, with the learned potential OrbMol-v2, 2 runs (47 atoms): 4,212 to 4,366 s each on 16 vCPUs (AMD EPYC).", "ωB97X-D3(BJ) saddle search and vibrations, and single points in four functionals, in PySCF (47 atoms): 51,436 s on 32 vCPUs (AMD EPYC).", "ωB97X-D3(BJ) single points along a path, in PySCF, 2 runs (47 atoms): 6,881 to 8,584 s each on 32 vCPUs (AMD EPYC).", "ωB97X-D3(BJ) relaxation of a complex, its vibrations, and single points in four functionals, in PySCF, 3 runs (47 atoms): 13,790 to 41,698 s each on 32 vCPUs (AMD EPYC)."]}